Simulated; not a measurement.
{"formula": "Mg2Ni3In2", "space_group": "R3m", "property": "Bader charges", "method": {"name": "r²SCAN, with Bader's analysis of the density", "program": "our DFT code", "known_error": "In our tests on over 100 crystals, our DFT code's and VASP's mean charges of an element differed by 0.01 e in the median, and by about 0.3 e at most, in perchlorates, where our DFT code's match a calculation with all the electrons."}, "notes": ["Sites are numbered by element in the order of the structure's list, and are given only where an element's atoms differ by 0.05 e or more.", "A Bader charge is not an oxidation state: in a salt it's usually smaller, and in an alloy it also counts how the atoms share the space.", "Our own script averages the atoms' charges, and gives any maximum of the density on a bond between two like atoms of a non-metal or metalloid to those atoms.", "Electrons between the atoms, as in an electride, count as an atom's unless the density has a maximum there."], "caution": "The crystal's structure or ground state is in some doubt; see the notes after the results.", "structure": {"cell": {"a": 4.319, "c": 20.865}, "sites": [["Mg", "3a", 0, 0, 0], ["Mg", "3a", 0, 0, 0.4899], ["Ni", "3a", 0, 0, 0.1269], ["Ni", "3a", 0, 0, 0.6146], ["Ni", "3a", 0, 0, 0.8713], ["In", "3a", 0, 0, 0.2503], ["In", "3a", 0, 0, 0.7431]], "relaxed_in": "r²SCAN", "starting_structure": "a guess, made by putting other elements into another crystal's structure, and relaxing or resizing it with learned potentials"}, "values": {"mean_charges_e": {"Mg": 1.57, "Ni": -0.95, "In": -0.15}, "charges_of_unlike_sites_e": {"Ni1": -1.15, "Ni2": -0.98, "Ni3": -0.71, "In1": -0.01, "In2": -0.29}, "mean_basin_volumes_Å3": {"Mg": 5.9, "Ni": 18.4, "In": 22.7}}, "ground_state": {"method": "r²SCAN", "program": "our DFT code", "energy_above_hull_meV_per_atom": 4, "magnetic_order": "none"}, "notes_on_the_results": {"notes": ["The remaining notes are on the crystal's structure and ground state.", "Learned potentials relaxed some other structures of this formula and put them higher, and DFT didn't calculate them, so one may still be lower."]}, "run_times": {"this_property": ["Our DFT code, r²SCAN single point with Bader charges (7 atoms, 864 k-points): 29 s on 4 vCPUs (AMD EPYC)."]}}